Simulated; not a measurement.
{"formula": "RaSr4Cl10", "space_group": "R-3m", "property": "orbital make-up of the electronic states", "method": {"name": "r²SCAN+rVV10, with Löwdin's projections of the states", "program": "our DFT code", "known_error": "In our tests on 61 crystals, our DFT code and VASP agreed within 0.05 eV on a centre and 1 point on a share nine times in ten, but another choice of orbitals often changes a share by 10 to 60% of itself, and typically moves a centre by 0.1 eV, or by 0.3 for an early metal's d and 0.7 for a metal's p."}, "notes": ["Our DFT code projects the states on free atoms' orbitals, made orthogonal by Löwdin's method, and our own script averages over energy, so counts and shares are approximate.", "A shell's centre is the mean energy of the middle 80% of its filled states, over all its element's atoms, and its marks are the means around their 10% and 90% points. Its count includes its share of the bonds, so a formally empty shell has one too.", "Energies are from the valence-band top, and states are counted down to −17 eV. A shell may have gaps between its marks, so its centre is a mean and needn't be a level. Weight in a distant band can pull a mark far out, and the centre too.", "The shares of the highest filled and the lowest empty state are means over any states that are degenerate with them. Those within 0.3 eV can differ, since a flatter band nearby can outweigh that state.", "The rest of the states lies in shells that aren't named, such as most elements' outer s, or in no orbital, as between the atoms. At the lowest empty state it is so large that the named shells are a poor description. Most metals' empty p shells aren't projected on, so their neighbours' counts and shares take in part of that weight.", "The empty d shells of Ra and Sr are projected on for the shares, and not for the counts.", "The d shells of Ra and Sr are wide enough to take in part of the neighbours' states, so their weight in the filled states can be too high.", "The values leave out spin–orbit coupling.", "The remaining notes are on the crystal's structure and ground state.", "Nearly all the compounds of Ra from which the hull is built are copies of like elements' compounds, so a missing competing phase is likelier than usual.", "The gap of a halide in r²SCAN+rVV10 is typically 25 to 35% too narrow, by our tests."], "structure": {"cell": {"a": 5, "c": 60.965}, "sites": [["Ra", "3a", 0, 0, 0], ["Sr", "6c", 0, 0, 0.1989], ["Sr", "6c", 0, 0, 0.4033], ["Cl", "6c", 0, 0, 0.054], ["Cl", "6c", 0, 0, 0.1501], ["Cl", "6c", 0, 0, 0.2477], ["Cl", "6c", 0, 0, 0.3539], ["Cl", "6c", 0, 0, 0.4521]], "relaxed_in": "r²SCAN+rVV10", "starting_structure": "a guess, made by putting other elements into another crystal's structure, with its cell estimated from like compounds, by learned potentials and a fit to DFT's volumes"}, "values": {"filled_shells": {"Cl 3p": {"electrons_per_atom": 5.8, "centre_eV": -1.25, "lower_mark_eV": -2.1, "upper_mark_eV": -0.3}}, "shares_within_0.3_eV_of_the_valence_band_top_percent": {"Cl 3p": 97, "Sr 4d": 2, "the rest": 1}, "shares_within_0.3_eV_of_the_conduction_band_bottom_percent": {"Ra 6d": 33, "Sr 4d": 22, "Cl 3p": 7, "the rest": 38}, "shares_of_the_highest_filled_state_percent": {"Cl 3p": 99}, "shares_of_the_lowest_empty_state_percent": {"Cl 3p": 1, "the rest": 99}}, "ground_state": {"method": "r²SCAN+rVV10", "program": "our DFT code", "energy_above_hull_meV_per_atom": 21, "magnetic_order": "none"}, "run_times": {"this_property": ["Our DFT code, r²SCAN+rVV10 single point with density of states, 2 runs (15 atoms, 6×6×6 k-mesh, 13×13×13 k-mesh for the density of states): 81 s to 1.9 min each on 16 vCPUs (Intel Xeon).", "Of these, the runs added for the analysis of the shells (methods run: r²SCAN+rVV10) used 22 vCPU-minutes.", "Of these, the runs added for the analysis of the band edges (methods run: r²SCAN+rVV10) used 31 vCPU-minutes.", "A calculation may also rest on runs that weren't added for it."]}}